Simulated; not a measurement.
{"title": "Diffusion of Zn through NiSi, as an interstitial", "series": ["Guests in NiSi, between the sites", "Zn in silicides, between the sites"], "method": "Plane-wave PAW DFT in our DFT code, in a neutral periodic cell of the ideal crystal, of fixed size, at 0 K, with no zero-point energy or spin–orbit coupling. The learned potential PET-MAD-S 1.6 proposed starting structures, and gives none of the values. r²SCAN relaxed them with quicker settings: a 2×2×2 k-mesh, a smearing of 0.2 eV, coarser grids, larger cores for a host's late metals, and plane waves that fade out around 390 eV. r²SCAN's energies are single points at those structures, on a 6×6×6 mesh (interpolated from a coarser one) with that cutoff at 510 eV and a search for lower electronic and magnetic states, and are extrapolated from a smearing of 0.1 eV to none. PBEsol, RPBE and optB86b-vdW gave single points on the coarse mesh, with spin only where r²SCAN has moments and with those structures stretched to each one's own lattice, and take r²SCAN's correction for the mesh. As a second code, VASP repeated r²SCAN's single points on the coarse mesh, at 600 eV and with its own PAW datasets, and takes the same correction. It's left out where its run seems to have lost the guest's moment, or didn't converge.", "search": "The potential found 20 forms and tried 64 paths between them. r²SCAN then made 23 relaxations, screened the saddles that could matter by single points, and made 8 climbing-image elastic bands, from bent starts. No saddle's vibrations were calculated. The search lets the guest push out a host atom that stays near, but adds no other defect to the ideal crystal. This is diffusion through the perfect lattice, while in a real film grain boundaries are often much faster.", "definitions": "The migration barrier is the highest saddle of the lowest path found on which the guest can travel without end, over the defect's lowest form. The highest saddle over the guest's own element is the solution energy plus the barrier. The guest comes from hexagonal close-packed Zn. A relaxation volume is by how much the defect would swell the crystal at a fixed shape (which the bulk modulus also assumes), and directions are on the conventional cell's three axes.", "known_errors": "Interstitials' barriers in compounds haven't been checked against measurements. In tests, a final mesh 1.6 times as dense moved 9 barriers by 0.01 eV on average (0.4% of their size, and 0.03 eV at most), and 21 vacancies' formation energies by 0.03 eV on average (1.4% of their size, and 0.13 eV at most). Cells of twice the size moved 14 barriers by 0.09 eV on average (3.0% of their size, and 0.39 eV at most), and 12 vacancies' formation energies by 0.07 eV on average (2.3% of their size, and 0.29 eV at most). VASP in our DFT code's place moved 7 barriers by 0.01 eV on average (0.3% of their size, and 0.02 eV at most), and 4 vacancies' formation energies by 0.01 eV on average (0.3% of their size, and 0.02 eV at most). The search can miss a lower path or form. Of 53 routes that a test searched again, twice as hard and with other potentials, 4 ended with a saddle or a resting form over 0.1 eV lower, and 2 with one that much higher, by up to 23% of the barrier. ", "host": {"name": "NiSi", "structure": "MnP type", "space_group": "Pnma (62)", "r²SCAN lattice constants, Å": [5.113, 3.343, 5.57], "r²SCAN bulk modulus, GPa": 182, "supercell": "96 sites, at least 11.14 Å from their images", "formation energy, eV per atom": {"r²SCAN": -0.47, "PBEsol": -0.59, "RPBE": -0.46, "optB86b-vdW": -0.49, "r²SCAN in VASP": -0.47}, "r²SCAN mean Bader charges, e": {"Ni": -0.53, "Si": 0.53}, "r²SCAN chemical potentials, in eV from the pure elements'": {"Ni-rich": {"Ni": 0.0, "Si": -0.95}, "Si-rich": {"Ni": -0.95, "Si": 0.0}}}, "values": {"migration barrier, eV": {"r²SCAN": 1.37, "PBEsol": 1.38, "RPBE": 1.27, "optB86b-vdW": 1.35, "r²SCAN in VASP": 1.38}, "solution energy, eV": {"r²SCAN": 2.33, "PBEsol": 2.33, "RPBE": 2.24, "optB86b-vdW": 2.29, "r²SCAN in VASP": 2.33}, "highest saddle over the guest's own element, eV": {"r²SCAN": 3.7, "PBEsol": 3.71, "RPBE": 3.51, "optB86b-vdW": 3.64, "r²SCAN in VASP": 3.72}, "directions": "That barrier is for travel along [0 1 0] or any equivalent.", "migration barrier within the (1 0 0) plane or any equivalent, eV": {"r²SCAN": 1.57, "PBEsol": 1.68, "RPBE": 1.45, "optB86b-vdW": 1.56, "r²SCAN in VASP": 1.59}, "migration barrier in all three dimensions, eV": {"r²SCAN": 1.77, "PBEsol": 1.7, "RPBE": 1.66, "optB86b-vdW": 1.78, "r²SCAN in VASP": 1.78}, "agreement": "r²SCAN, PBEsol, RPBE and optB86b-vdW put the migration barrier from 1.27 to 1.38 eV, a spread of 8% of r²SCAN's value."}, "rates": {"about": "Each is log₁₀ of a rate in s⁻¹, as ν exp(−E/kT) with that functional's energy. ν is 2.9 THz, the frequency in a sine-shaped well of the limiting hop's r²SCAN height, length and mass. That leaves out the entropy and the number of equivalent hops, which can add two or more decades, and an error of 0.1 eV is 0.75 decades at 400 °C.", "one interstitial's passages over the highest saddle": {"100 °C": {"r²SCAN": -6.1, "PBEsol": -6.2, "RPBE": -4.7, "optB86b-vdW": -5.8}, "400 °C": {"r²SCAN": 2.2, "PBEsol": 2.1, "RPBE": 3.0, "optB86b-vdW": 2.3}, "800 °C": {"r²SCAN": 6.0, "PBEsol": 6.0, "RPBE": 6.5, "optB86b-vdW": 6.1}}}, "the lowest form, in r²SCAN": {"form": "The guest is on a site of Ni, 0.06 Å from its centre. An atom of Ni (2.4 Å from the guest) lies off the sites, 2.14 Å from an atom of Si.", "guest's nearest atoms' distances, Å": {"Si": [2.4, 2.47, 2.48, 2.63, 2.63, 2.73], "Ni": [2.42, 2.6, 2.64, 2.64, 2.76]}, "guest's Bader charge, e": 0.29, "guest's Bader volume, Å³": 11.5, "guest's moment, μB": 0.0, "relaxation volume, Å³": 18.9, "atoms around the guest (x y z from it, Å)": "Si -1.81 0.00 1.58; Ni -1.02 0.00 -2.20; Si 1.65 -1.75 0.57; Si 1.65 1.76 0.57; Ni 2.51 0.00 -0.70; Si -1.07 1.97 -1.37; Si -1.06 -1.97 -1.37; Ni -0.11 -1.67 2.04; Ni -0.11 1.67 2.04; Si 1.12 0.00 -2.50; Ni -2.69 0.00 -0.60; Ni -0.01 -3.37 -0.02; Ni -0.01 3.38 -0.02; Si 0.86 0.00 3.30"}, "the highest saddle, in r²SCAN": {"on a hop in which": "the guest moves 1.8 Å and an atom of Si moves 1.67 Å", "guest's nearest atoms' distances, Å": {"Ni": [2.23, 2.26, 2.33, 2.41], "Si": [2.27, 2.32, 2.57, 2.7]}, "guest's Bader charge, e": 0.13, "guest's Bader volume, Å³": 11.1, "guest's moment, μB": 0.0, "relaxation volume, Å³": 18.9, "atoms around the guest (x y z from it, Å)": "Ni 0.99 -0.82 -1.83; Ni -1.81 -0.80 -1.09; Si -0.40 -0.77 2.10; Si 2.06 0.93 -0.50; Ni -1.68 1.01 1.27; Ni 0.98 1.06 1.93; Si -0.73 0.88 -2.30; Si 0.01 2.63 0.57; Si 1.78 -2.39 -0.35; Ni -1.67 2.54 -0.95; Ni 0.89 2.57 -1.64; Ni -1.62 -2.48 1.20; Ni 0.98 -2.54 1.90; Si -0.70 -2.42 -2.24; Si -3.30 0.91 -0.35"}, "path": {"about": "Energies here are r²SCAN's with the quicker settings, over form A, which is the lowest with the final ones. These hops can be repeated without end, and each round advances the guest by 3.34 Å along [0 1 0] on average.", "forms": {"A": {"energy, eV": 0.0, "form": "The guest is on a site of Ni, 0.06 Å from its centre. An atom of Ni (2.4 Å from the guest) lies off the sites, 2.14 Å from an atom of Si."}, "B": {"energy, eV": 0.84, "form": "The guest is on a site of Si, 0.58 Å from its centre. An atom of Si (2.3 Å from the guest) lies off the sites, 2.22 Å from an atom of Ni."}, "C": {"energy, eV": 0.88, "form": "The guest lies off the sites, 1.9 Å from the nearest."}, "D": {"energy, eV": 1.06, "form": "The guest is on a site of Si, 0.34 Å from its centre. An atom of Si lies off the sites, 2.23 Å from the guest."}}, "hops": [{"from": "B", "to": "C", "in which": "an atom of Si moves 1.7 Å and the guest moves 1.41 Å", "top, eV": 1.35}, {"from": "C", "to": "D", "in which": "the guest moves 1.8 Å and an atom of Si moves 1.67 Å", "top, eV": 1.37}, {"from": "D", "to": "C", "in which": "the guest moves 1.8 Å and an atom of Si moves 1.67 Å", "top, eV": 1.37}, {"from": "C", "to": "B", "in which": "an atom of Si moves 1.7 Å and the guest moves 1.41 Å", "top, eV": 1.35}]}, "run_times": ["r²SCAN relaxation of the perfect supercell, in our DFT code (96 atoms): 26 s on 16 vCPUs (AMD EPYC).", "r²SCAN single points at the full cutoff, on the fine mesh with a search for lower electronic states, and on the coarse mesh, in our DFT code, 6 runs (96 to 97 atoms): 601 to 934 s each on 16 vCPUs (AMD EPYC).", "single points in PBEsol, RPBE, optB86b-vdW, in our DFT code, 2 runs (96 to 97 atoms): 66 to 353 s each on 8 vCPUs (AMD EPYC).", "relaxations of a reference crystal or molecule in each functional, in our DFT code, 8 runs (1 to 8 atoms): 6 to 66 s each on 8 vCPUs (AMD EPYC).", "a search for forms and paths with the learned potential PET-MAD-S 1.6, which only proposes structures (97 atoms): 548 s on 8 vCPUs (AMD EPYC).", "a stretch of the search for the lowest path, which is many r²SCAN relaxations and elastic bands, in our DFT code (97 atoms): 1,320 s on 16 vCPUs (AMD EPYC)."]}